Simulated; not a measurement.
{"formula": "RbLuTe4", "space_group": "P4/nbm", "property": "Bader charges", "method": {"name": "r²SCAN+rVV10, with Bader's analysis of the density", "program": "our DFT code", "known_error": "In our tests on over 100 crystals, our DFT code's and VASP's mean charges of an element differed by 0.01 e in the median, and by about 0.3 e at most, in perchlorates, where our DFT code's match a calculation with all the electrons."}, "notes": ["A Bader charge is not an oxidation state: in a salt it's usually smaller, and in an alloy it also counts how the atoms share the space.", "Our own script averages the atoms' charges, and gives any maximum of the density on a bond between two like atoms of a non-metal or metalloid to those atoms.", "The values leave out spin–orbit coupling."], "caution": "The crystal's structure or ground state is in some doubt; see the notes after the results.", "structure": {"origin_choice": 2, "cell": {"a": 6.777, "c": 8.928}, "sites": [["Rb", "2a", 0.25, 0.25, 0], ["Lu", "2b", 0.25, 0.25, 0.5], ["Te", "8m", 0.1036, 0.8964, 0.3004]], "relaxed_in": "r²SCAN+rVV10", "starting_structure": "a guess, made by putting other elements into another crystal's structure, and relaxing or resizing it with learned potentials"}, "values": {"mean_charges_e": {"Rb": 0.79, "Lu": 1.78, "Te": -0.64}, "mean_basin_volumes_Å3": {"Rb": 29.8, "Lu": 15.8, "Te": 39.9}}, "ground_state": {"method": "r²SCAN+rVV10", "program": "our DFT code", "energy_above_hull_meV_per_atom": 11, "magnetic_order": "none"}, "notes_on_the_results": {"notes": ["The remaining notes are on the crystal's structure and ground state.", "In r²SCAN+rVV10, a gap as narrow as this crystal's is often half the real one, or less."]}, "run_times": {"this_property": ["Our DFT code, r²SCAN+rVV10 single point with Bader charges (12 atoms, 96 k-points): 51 s on 4 vCPUs (Intel Xeon)."]}}